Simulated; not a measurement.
{"series": "Adsorption of the methylaluminium chlorides on a free monolayer of MoS₂, with one top S in 16 missing, beyond DFT", "what_changes": "the number of Cl", "about": "These values are gathered from the members' own records, and the series may have further members that aren't given here. A pair of members is compared in the methods that have both. The methods disagree on it if two put it in opposite orders, each by more than any stated margin, and it's otherwise too close to tell if one is within that margin. Signs are counted likewise. A percentage is null where the mean size is within the margin. Agreement between methods doesn't show that they're right.", "quantities": [{"quantity": "adsorption energy, in eV", "methods_and_checks": ["Plane-wave PAW DFT, with one adsorbate in a periodic slab's cell. A learned potential proposed the poses, r²SCAN+rVV10 relaxed the best, and the other functionals took its lowest structure, which they relaxed again on metals and left as it was elsewhere, so another form may be lower in them. Each value is for the lowest structure found in which the adsorbate stays whole, counted from the clean slab and the free adsorbate, and is negative for binding. A member that reacted in every start, or in effect in its lowest structure, is missing. Reactions weren't searched for and no barrier was calculated, so a member with no remark on a lower product may be only metastable too. Members can also differ in their cell, as each one's coverage shows, and unlike surfaces in their slab's thickness and in how fully they're ended. The methods beyond DFT are single points on r²SCAN+rVV10's structures. The RPA takes the whole slab and PBEsol's orbitals, and rSE adds renormalised single excitations. A CCSD(T)-corrected value is RPA+rSE's on the slab, or failing that r²SCAN+rVV10's, plus CCSD(T)'s difference from it on a capped cluster."], "members": [{"member": "AlMe3", "note": "0.7 per nm²; Al partly bonded to the surface's S at 2.68 Å; counted from the monomer, though its vapour can be largely dimers; in r²SCAN+rVV10 its class is unchecked against measurements; in RPA+rSE its class is unchecked against measurements", "RPA+rSE": -0.66, "RPA": -0.48, "r²SCAN+rVV10": -0.65, "rev-vdW-DF2": -0.6, "RPBE-D3": -0.7, "HSE06-D3": -0.89, "ωB97M-V": -0.72}, {"member": "AlMe2Cl", "note": "0.7 per nm²; Al bonded to the surface's S at 2.63 Å; counted from the monomer, though its vapour can be largely dimers; in r²SCAN+rVV10 its class is unchecked against measurements; in RPA+rSE its class is unchecked against measurements", "RPA+rSE": -0.7, "RPA": -0.54, "r²SCAN+rVV10": -0.71, "rev-vdW-DF2": -0.65, "RPBE-D3": -0.75, "HSE06-D3": -0.97, "ωB97M-V": -0.77}, {"member": "AlCl3", "note": "0.7 per nm²; Al bonded to the surface's S at 2.50 Å; counted from the monomer, though its vapour can be largely dimers; in r²SCAN+rVV10 its class is unchecked against measurements; in RPA+rSE its class is unchecked against measurements", "RPA+rSE": -0.86, "RPA": -0.69, "r²SCAN+rVV10": -0.86, "rev-vdW-DF2": -0.79, "RPBE-D3": -0.91, "HSE06-D3": -1.19, "ωB97M-V": -0.92}], "agreement": {"margin": 0.05, "all methods": {"on_each_member's_sign": {"agree": 3, "disagree": 0}, "on_each_pair's_order": {"agree": 2, "disagree": 0, "too_close_to_tell": 1}}, "RPA against RPA+rSE": {"on_each_member's_sign": {"agree": 3, "disagree": 0}, "on_each_pair's_order": {"agree": 2, "disagree": 0, "too_close_to_tell": 1}, "mean_difference": 0.17, "mean_absolute_difference_as_percent_of_the_mean_size": 23.0, "mean_absolute_difference_in_changes_between_members_as_percent_of_their_mean_size": 10.0}, "r²SCAN+rVV10 against RPA+rSE": {"on_each_member's_sign": {"agree": 3, "disagree": 0}, "on_each_pair's_order": {"agree": 2, "disagree": 0, "too_close_to_tell": 1}, "mean_difference": 0.0, "mean_absolute_difference_as_percent_of_the_mean_size": 0.9, "mean_absolute_difference_in_changes_between_members_as_percent_of_their_mean_size": 10.0}, "rev-vdW-DF2 against RPA+rSE": {"on_each_member's_sign": {"agree": 3, "disagree": 0}, "on_each_pair's_order": {"agree": 2, "disagree": 0, "too_close_to_tell": 1}, "mean_difference": 0.06, "mean_absolute_difference_as_percent_of_the_mean_size": 8.1, "mean_absolute_difference_in_changes_between_members_as_percent_of_their_mean_size": 10.0}, "RPBE-D3 against RPA+rSE": {"on_each_member's_sign": {"agree": 3, "disagree": 0}, "on_each_pair's_order": {"agree": 2, "disagree": 0, "too_close_to_tell": 1}, "mean_difference": -0.0467, "mean_absolute_difference_as_percent_of_the_mean_size": 6.3, "mean_absolute_difference_in_changes_between_members_as_percent_of_their_mean_size": 5.0}, "HSE06-D3 against RPA+rSE": {"on_each_member's_sign": {"agree": 3, "disagree": 0}, "on_each_pair's_order": {"agree": 2, "disagree": 0, "too_close_to_tell": 1}, "mean_difference": -0.277, "mean_absolute_difference_as_percent_of_the_mean_size": 37.4, "mean_absolute_difference_in_changes_between_members_as_percent_of_their_mean_size": 50.0}, "ωB97M-V against RPA+rSE": {"on_each_member's_sign": {"agree": 3, "disagree": 0}, "on_each_pair's_order": {"agree": 2, "disagree": 0, "too_close_to_tell": 1}, "mean_difference": -0.0633, "mean_absolute_difference_as_percent_of_the_mean_size": 8.6, "mean_absolute_difference_in_changes_between_members_as_percent_of_their_mean_size": 5.0}}}]}